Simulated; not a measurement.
{"subject": "Segregation of Sn to the Σ5 (310)[001] symmetric tilt boundary of Ir (fcc)", "series": ["Guests at the Σ5 (310)[001] symmetric tilt boundary of Ir (fcc), in which the guest changes", "Sn at the grain boundaries of Ir (fcc), in which the boundary changes", "Sn at the Σ5 (310)[001] symmetric tilt boundary of fcc metals, in which the host changes"], "method": "Plane-wave PAW r²SCAN, at a cutoff of 570 eV, with no spin–orbit coupling, zero-point energy or entropy. The periodic cell has 176 sites and one guest for every 0.94 nm² of the boundary, 9.8 Å from its images. Its size is fixed, and its second boundary, whose atoms are held, is 13.8 Å away. The learned potential PET-MAD proposed forms at the boundary from 21 starts. r²SCAN relaxed 6 of those forms, mostly the likeliest to be lowest. The perfect crystal, in a cell of 108 sites, was searched likewise. The starts had the guest both on sites and in holes, and an atom that it replaces goes to the perfect crystal. A guest beside a vacancy wasn't tried, and a large one may lie lower there. Relaxations ran to 0.015 eV/Å, looser than the program's default, on 4 k-points with a Gaussian smearing of 0.25 eV. Each energy is a single point on 23 k-points, at a smearing of 0.15 eV, with a search for lower electronic states, extrapolated to no smearing. In those the program solves a few k-points and interpolates to the rest, which isn't its default, and the search's trials take a coarser mesh. The other cells' meshes are about as dense. The other methods are such single points on r²SCAN's lowest structures, scaled to their own volume of Ir: PBEsol (330 eV, lengths × 0.9959) and RPBE (330 eV, lengths × 1.011). Neighbours are an element's atoms up to 1.25 times as far as its nearest. A segregation energy is a form's energy less that of the guest's lowest form in the perfect crystal, so a negative one means that the boundary binds it. Whether the guest would dissolve or precipitate isn't tested.", "known_errors": "In our tests on 14 cases in metals, twice the area moved the lowest segregation energy by 0.04 eV on average (6% of the mean size, and at most 0.20 eV), and the change in the work of separation by 0.05 eV on average (5% of the mean size, and at most 0.39 eV). Harder searches on other potentials found a form over 0.05 eV lower, in the bulk or at the boundary, in none of 40 random cases, and on the faces in 1 of 40.", "lab_check": "This sort missed its lab check, of segregation energies in metals. Differences between guests' enthalpies in one metal were off by 0.43 eV, or 139% of their measured size. The median of three of our higher-energy boundaries stood for a polycrystal. Ours is the lowest site's energy at 0 K, while a measurement is made hot, and averages over many sites.", "clean_boundary": {"method": "r²SCAN", "crystal": "fcc", "sigma": 5, "disorientation_deg": 36.87, "energy_J_m2": 1.66, "excess_volume_A": 0.41, "work_of_separation_J_m2": 5.01, "roomiest_hole_radius_A": 2.13, "roomiest_hole_radius_in_the_bulk_A": 1.92, "repeat_in_coincidence_cells": 1, "found_by": "A search of 1,660 trials on interatomic potentials, ranked by the learned PET-MAD, varied the grains' slide, the boundary's number of atoms and its repeat, at the crystal's composition. r²SCAN relaxed the lowest candidates, and this is the lowest of those that ended soundly, or the simplest that ties with it."}, "in_the_perfect_crystal": [{"form": "in place of Ir", "r²SCAN": {"site_without_the_guest": {"neighbours": "12 Ir at a mean 2.72 Å", "Voronoi_volume_A3": 14.2}, "guest_to_neighbours_A": {"Ir": [2.76, 2.76, 2.76, 2.76, 2.76, 2.76, 2.76, 2.76, 2.76, 2.76, 2.76, 2.76]}, "guest_Voronoi_volume_A3": 14.9, "largest_move_of_the_host_A": 0.04, "guest_Bader_charge_e": 1.2}}], "at_the_boundary": [{"form": "in place of Ir, 1.1 Å from the plane (the roomiest site)", "such_places_per_nm2": 8.56, "r²SCAN": {"site_without_the_guest": {"neighbours": "10 Ir at a mean 2.75 Å", "Voronoi_volume_A3": 16.6}, "guest_to_neighbours_A": {"Ir": [2.73, 2.74, 2.77, 2.77, 2.89, 2.9, 2.9, 2.91, 2.92, 3.0, 3.22]}, "guest_Voronoi_volume_A3": 17.8, "largest_move_of_the_host_A": 0.11, "guest_Bader_charge_e": 1.1, "segregation_energy_eV": -1.11}}, {"form": "in place of Ir, 0.6 Å from the plane", "such_places_per_nm2": 8.56, "r²SCAN": {"site_without_the_guest": {"neighbours": "9 Ir at a mean 2.68 Å", "Voronoi_volume_A3": 15.4}, "guest_to_neighbours_A": {"Ir": [2.53, 2.69, 2.7, 2.7, 2.78, 2.86, 2.86, 2.88, 2.88]}, "guest_Voronoi_volume_A3": 16.7, "largest_move_of_the_host_A": 0.11, "guest_Bader_charge_e": 0.98, "segregation_energy_eV": -0.75}}, {"form": "in place of Ir, 1.8 Å from the plane", "such_places_per_nm2": 8.56, "r²SCAN": {"site_without_the_guest": {"neighbours": "10 Ir at a mean 2.67 Å", "Voronoi_volume_A3": 14.9}, "guest_to_neighbours_A": {"Ir": [2.52, 2.64, 2.72, 2.72, 2.75, 2.77, 2.77, 2.78, 2.83, 2.83]}, "guest_Voronoi_volume_A3": 16.0, "largest_move_of_the_host_A": 0.1, "guest_Bader_charge_e": 1.12, "segregation_energy_eV": -0.51}}, {"form": "in place of Ir, 2.3 Å from the plane", "such_places_per_nm2": 8.56, "r²SCAN": {"site_without_the_guest": {"neighbours": "11 Ir at a mean 2.70 Å", "Voronoi_volume_A3": 14.8}, "guest_to_neighbours_A": {"Ir": [2.63, 2.63, 2.74, 2.74, 2.77, 2.77, 2.82, 2.84, 2.88, 2.89, 2.89]}, "guest_Voronoi_volume_A3": 15.9, "largest_move_of_the_host_A": 0.17, "guest_Bader_charge_e": 1.18, "segregation_energy_eV": -0.41}}, {"form": "in place of Ir, 3.5 Å from the plane (the tightest site)", "such_places_per_nm2": 8.56, "r²SCAN": {"site_without_the_guest": {"neighbours": "12 Ir at a mean 2.71 Å", "Voronoi_volume_A3": 14.1}, "guest_to_neighbours_A": {"Ir": [2.69, 2.69, 2.75, 2.75, 2.78, 2.78, 2.78, 2.79, 2.79, 2.81, 2.81, 2.84]}, "guest_Voronoi_volume_A3": 15.0, "largest_move_of_the_host_A": 0.15, "guest_Bader_charge_e": 1.23, "segregation_energy_eV": -0.18}}, {"form": "in place of Ir, 2.9 Å from the plane", "such_places_per_nm2": 8.56, "r²SCAN": {"site_without_the_guest": {"neighbours": "12 Ir at a mean 2.71 Å", "Voronoi_volume_A3": 14.2}, "guest_to_neighbours_A": {"Ir": [2.71, 2.72, 2.75, 2.75, 2.77, 2.77, 2.78, 2.78, 2.78, 2.79, 2.8, 2.8]}, "guest_Voronoi_volume_A3": 15.0, "largest_move_of_the_host_A": 0.09, "guest_Bader_charge_e": 1.17, "segregation_energy_eV": 0.05}}], "lowest_form": {"segregation_energy_eV": {"r²SCAN": -1.11, "PBEsol": -1.25, "RPBE": -1.14}, "agreement": "The methods agree on the sign. In r²SCAN, PBEsol and RPBE the boundary binds the guest. They span 0.14 eV, or 11% of the largest."}, "cohesion": {"method": "The cell is parted at the weakest cut that was found for the clean boundary (others may be as weak) by 13 Å of vacuum, with a dipole correction, and relaxed. The change in the work of separation is the guest's energy on the faces less that in its lowest form at the boundary (Rice and Wang's measure), so a positive one strengthens it and a negative one embrittles it. This is ideal brittle parting, with no plasticity, and it matters only as far as the guest gathers there. r²SCAN relaxed 4 of the potential's forms on the faces. Some places that would also draw an added Ir atom out of the perfect crystal aren't counted for an added guest.", "lab_check": "This sort passed its lab check, of the sign of a guest's effect on cohesion in metals. Most of those measurements are loose, and the size of the change is unchecked.", "with_the_guest_in_its_lowest_form_on_or_just_under_either_face": {"form": "in place of Ir, 0.4 Å beyond the outermost plane of a face", "r²SCAN": {"site_without_the_guest": {"neighbours": "6 Ir at a mean 2.62 Å"}, "guest_off_that_site_A": 0.37, "guest_to_neighbours_A": {"Ir": [2.82, 2.82, 2.83, 2.83, 2.83, 2.9]}, "largest_move_of_the_host_A": 0.05, "guest_Bader_charge_e": 0.69, "change_in_work_function_eV": -0.12, "segregation_energy_eV": -3.09}, "change_in_work_of_separation_eV_per_guest": {"r²SCAN": -1.98, "PBEsol": -2.01, "RPBE": -1.8}, "at_this_coverage": {"r²SCAN": {"J_m2": -0.34, "percent_of_the_clean_work": -6.8}}, "agreement": "The methods agree on the sign. In r²SCAN, PBEsol and RPBE it lowers the work of separation of the boundary. They span 0.21 eV, or 10% of the largest."}, "with_the_guest_left_where_that_cut_finds_it": {"form": "0.9 Å beyond the outermost plane of a face, with one Ir site left empty on the other face", "r²SCAN": {"site_without_the_guest": {"neighbours": "8 Ir at a mean 2.67 Å"}, "guest_to_neighbours_A": {"Ir": [2.78, 2.82, 2.82, 2.83, 2.83, 2.87]}, "largest_move_of_the_host_A": 0.09, "guest_Bader_charge_e": 0.64, "change_in_work_function_eV": -0.15, "segregation_energy_eV": -2.46}, "change_in_work_of_separation_eV_per_guest": {"r²SCAN": -1.34, "PBEsol": -1.17, "RPBE": -1.23}, "at_this_coverage": {"r²SCAN": {"J_m2": -0.23, "percent_of_the_clean_work": -4.6}}, "agreement": "The methods agree on the sign. In r²SCAN, PBEsol and RPBE it lowers the work of this parting, which isn't the easiest. They span 0.17 eV, or 13% of the largest."}}, "structure": {"about": "The lowest form at the boundary, relaxed in r²SCAN, in Å, from the guest outwards. The boundary is normal to z.", "cell": [[7.69, 6.079, 0.0], [-7.69, 6.079, 0.0], [0.0, 0.0, 27.56]], "atoms": "Sn 0.00 0.00 0.00; Ir -1.98 1.23 1.43; Ir 1.98 1.22 1.43; Ir -1.96 -1.94 0.25; Ir 1.96 -1.94 0.25; Ir 0.00 -2.45 -1.55; Ir 1.98 1.87 -1.00; Ir -1.98 1.87 -1.00; Ir 1.93 -0.59 -2.11; Ir -1.93 -0.59 -2.11; Ir 0.00 1.28 -2.71; Ir 0.00 0.71 3.14; Ir 1.93 -1.15 2.65; Ir -1.93 -1.15 2.65; Ir 0.00 -2.97 1.94; Ir 0.00 3.13 1.93; Ir -3.84 0.05 -0.27; Ir 3.84 0.05 -0.27; Ir 0.00 3.69 -1.49; Ir 0.00 -1.18 -3.92; Ir -1.93 4.20 0.24; Ir 1.93 4.20 0.24; Ir 0.00 -1.73 4.37; Ir 3.84 -2.38 -1.51; Ir -1.92 -4.24 -1.00; Ir -3.84 -2.38 -1.51; Ir 1.92 -4.24 -1.00; Ir -3.85 1.26 -2.73; Ir 3.85 1.26 -2.73; Ir -1.92 -3.00 -3.37; Ir 1.92 -3.00 -3.37; Ir -1.92 2.50 3.77; Ir 1.92 2.50 3.77; Ir -1.91 3.08 -3.37; Ir 1.92 3.08 -3.37; Ir -1.91 0.65 -4.53; Ir 1.92 0.65 -4.53; Ir -3.86 0.70 3.17; Ir 3.86 0.70 3.17; Ir -3.83 -2.95 1.96; Ir 3.84 -2.94 1.96; Ir -1.92 0.08 5.02; Ir 1.92 0.08 5.02; Ir -1.92 -3.58 3.75; Ir 1.92 -3.58 3.75; Ir 0.00 -4.84 -2.73; Ir -3.85 -1.18 -3.95; Ir 3.85 -1.18 -3.95; Ir 0.00 2.47 -5.17; Ir 0.00 1.89 5.60; Ir 0.00 -6.04 -0.26; Ir -5.77 1.19 1.42; Ir 5.77 1.19 1.42; Ir -3.85 -1.73 4.38; Ir 3.85 -1.73 4.38; Ir -5.77 -0.60 -2.09; Ir 5.77 -0.60 -2.09; Ir 0.00 4.35 4.38; Ir 0.00 -5.38 3.15; Ir 0.00 4.90 -3.94; Ir 0.00 -3.62 -5.16; Ir -1.92 -1.77 -5.78; Ir 1.92 -1.77 -5.78; Ir 0.00 0.02 -6.35; Ir -5.77 -1.15 2.64; Ir 5.77 -1.15 2.65; Ir 0.00 -0.54 6.81; Ir -3.84 2.46 -5.16; Ir 3.84 2.46 -5.16; Ir -1.92 -2.36 6.19; Ir 1.92 -2.36 6.19; Ir 0.00 -4.19 5.59; Ir -3.84 1.89 5.60; Ir 3.85 1.89 5.60; Ir -5.77 0.64 -4.55; Ir 5.77 0.64 -4.55; Ir -3.84 0.03 -6.36; Ir 3.84 0.03 -6.36; Ir -1.93 4.31 -5.78; Ir 1.93 4.31 -5.78; Ir -1.92 1.87 -6.98; Ir 1.92 1.87 -6.98; Ir -1.92 3.72 6.20; Ir 1.93 3.72 6.20; Ir -5.77 0.08 5.03; Ir 5.77 0.08 5.03; Ir -1.92 1.30 7.44; Ir 1.92 1.30 7.44; Ir -3.84 -0.54 6.82; Ir 3.85 -0.54 6.82; Ir 0.00 -2.39 -7.60; Ir -1.92 -4.21 -6.98; Ir 1.93 -4.21 -6.98; Ir 0.00 3.68 -7.59; Ir -1.92 -0.56 -8.20; Ir 1.92 -0.56 -8.20; Ir 0.00 -2.99 8.01; Ir 0.00 3.09 8.01; Ir 0.00 5.53 6.82; Ir 0.00 -6.06 -6.36; Ir -3.84 -2.39 -7.60; Ir 3.85 -2.39 -7.60; Ir 0.00 1.25 -8.77; Ir -1.92 -1.15 8.64; Ir 1.92 -1.15 8.64; Ir 0.00 0.66 9.25; Ir -3.84 -2.99 8.01; Ir 3.85 -2.99 8.01; Ir -5.76 1.29 7.44; Ir 5.77 1.30 7.44; Ir -3.84 1.25 -8.77; Ir 3.85 1.25 -8.77; Ir 0.00 -4.83 -8.77; Ir -5.76 -0.56 -8.20; Ir -3.84 0.67 9.26; Ir 5.77 -0.56 -8.20; Ir 3.85 0.67 9.26; Ir -1.92 -3.01 -9.41; Ir 1.92 -3.01 -9.41; Ir -1.92 3.07 -9.42; Ir 1.93 3.07 -9.42; Ir 0.00 -1.16 -10.04; Ir -1.92 2.49 9.86; Ir 1.93 2.49 9.86; Ir -5.76 -1.15 8.64; Ir 5.77 -1.15 8.64; Ir 0.00 -1.77 10.42; Ir -1.92 -3.58 9.86; Ir 1.93 -3.58 9.86; Ir 0.00 -5.41 9.26; Ir -3.84 -1.16 -10.04; Ir 3.85 -1.16 -10.04; Ir -1.92 0.64 -10.64; Ir 1.93 0.64 -10.64; Ir 0.00 4.92 -10.04; Ir -1.92 0.04 11.07; Ir 1.93 0.04 11.07; Ir -3.84 -1.77 10.43; Ir 3.85 -1.77 10.43; Ir 0.00 4.30 10.42; Ir 0.00 2.49 -11.14; Ir 0.00 -3.59 -11.14; Ir 0.00 1.89 11.70; Ir -3.84 2.49 -11.14; Ir 3.85 2.49 -11.14; Ir -5.76 0.64 -10.64; Ir 5.77 0.64 -10.64; Ir -1.92 -1.78 -11.86; Ir 1.93 -1.78 -11.86; Ir 0.00 0.15 -12.36; Ir 0.00 -4.19 11.70; Ir -3.84 1.89 11.70; Ir 3.85 1.89 11.70; Ir -5.76 0.04 11.07; Ir 5.77 0.04 11.07; Ir -1.92 -2.40 12.30; Ir 1.93 -2.40 12.30; Ir -1.92 4.29 -11.86; Ir 1.93 4.30 -11.86; Ir 0.00 -0.55 12.80; Ir -3.84 0.15 -12.36; Ir 3.85 0.15 -12.36; Ir -1.92 3.68 12.30; Ir 1.93 3.68 12.30; Ir -3.84 -0.55 12.80; Ir 3.85 -0.55 12.80; Ir 0.00 -5.93 -12.36; Ir -1.92 1.26 13.52; Ir 1.93 1.26 13.52; Ir 0.00 -2.89 -13.54; Ir 0.00 3.19 -13.54; Ir 0.00 5.53 12.80; Ir -3.84 -2.89 -13.54; Ir 3.85 -2.89 -13.54; Ir -5.76 1.25 13.52; Ir 5.77 1.26 13.52"}, "run_times": ["relaxations with the learned potential PET-MAD, which propose the guest's sites, 3 runs (108 to 176 atoms): 142 to 382 s each on 16 vCPUs (AMD EPYC).", "r²SCAN relaxation, 4 runs (108 to 109 atoms): 135 to 629 s each on 8 vCPUs (AMD EPYC, Intel Xeon).", "r²SCAN single point, with a search for lower electronic states, in the DFT code (108 atoms): 302 s on 16 vCPUs (AMD EPYC).", "r²SCAN single point, with a search for lower electronic states, in the DFT code, 3 runs (108 to 176 atoms): 38 to 105 s each on one H200.", "PBEsol stresses of the perfect crystal, for its lattice, in the DFT code (1 atoms): 5 s on 16 vCPUs (AMD EPYC).", "PBEsol single point, with a search for lower electronic states, in the DFT code, 2 runs (108 atoms): 139 to 190 s each on 8 vCPUs (AMD EPYC).", "RPBE stresses of the perfect crystal, for its lattice, in the DFT code (1 atoms): 5 s on 16 vCPUs (AMD EPYC).", "RPBE single point, with a search for lower electronic states, in the DFT code, 2 runs (108 atoms): 145 to 203 s each on 8 vCPUs (AMD EPYC).", "r²SCAN relaxation, 3 runs (176 atoms): 16 to 32 s each on one H100.", "r²SCAN relaxation, 7 runs (176 atoms): 322 to 1,251 s each on 16 vCPUs (AMD EPYC, Intel Xeon).", "r²SCAN single point, with a search for lower electronic states, in the DFT code, 6 runs (176 atoms): 1,105 to 1,887 s each on 32 vCPUs (AMD EPYC, AMD EPYC 9755).", "PBEsol single point, with a search for lower electronic states, in the DFT code, 2 runs (176 atoms): 856 to 1,071 s each on 16 vCPUs (AMD EPYC, Intel Xeon).", "PBEsol single point, with a search for lower electronic states, in the DFT code (176 atoms): 29 s on one H200.", "RPBE single point, with a search for lower electronic states, in the DFT code, 2 runs (176 atoms): 518 to 926 s each on 16 vCPUs (AMD EPYC, Intel Xeon).", "RPBE single point, with a search for lower electronic states, in the DFT code (176 atoms): 31 s on one H200.", "r²SCAN relaxation (176 atoms): 18 s on one H200.", "r²SCAN relaxation, 3 runs (176 to 177 atoms): 408 to 1,266 s each on 32 vCPUs (AMD EPYC, Intel Xeon).", "r²SCAN single point, with a search for lower electronic states, in the DFT code, 2 runs (176 atoms): 120 to 130 s each on one H100.", "PBEsol single point, with a search for lower electronic states, in the DFT code, 2 runs (176 atoms): 36 to 39 s each on one H100.", "RPBE single point, with a search for lower electronic states, in the DFT code, 2 runs (176 atoms): 38 to 39 s each on one H100."]}